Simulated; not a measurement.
{"formula": "In2PoS2", "space_group": "I4_1md", "property": "band gap", "method": {"name": "HSE06, without phonons or spin–orbit coupling, but for the values that name the coupling", "program": "dft", "known_error": "We have no test against measurement on compounds of Po or At, and in our tests on 56 of Tl, Pb or Bi, HSE06 without spin–orbit coupling missed the measured gap by 0.5 eV on average, and was usually too wide."}, "notes": ["The change that spin–orbit coupling makes to the gap is from HSE06 made self-consistent with it.", "In our tests on 16 gaps under 4 eV, HSE06 with the coupling was 0.2 eV narrower than measured on average, and it can be 1 eV narrower in an ionic crystal.", "The remaining notes are on the crystal's structure and ground state.", "Nearly all the compounds of Po from which the hull is built are copies of like elements' compounds, so a missing competing phase is likelier than usual."], "structure": {"cell": {"a": 7.611, "c": 10.77}, "sites": [["In", "8b", 0, 0.2272, 0], ["Po", "4a", 0, 0, 0.5728], ["S", "8b", 0, 0.2576, 0.2288]], "relaxed_in": "r²SCAN+rVV10", "starting_structure": "a guess, made by putting other elements into another crystal's structure, with its cell estimated from like compounds, by learned potentials and a fit to DFT's volumes"}, "values": {"band_gap_eV": 2.08, "gap_type": "direct", "valence_top_at": "Γ", "conduction_bottom_at": "Γ", "least_direct_gap_eV": 2.08, "band_gap_with_spin_orbit_eV": 1.69, "gap_type_with_spin_orbit": "indirect, but nearly direct", "least_direct_gap_with_spin_orbit_eV": 1.71}, "ground_state": {"method": "r²SCAN+rVV10", "program": "dft", "energy_above_hull_meV_per_atom": 24, "band_gap_eV": 1.66, "band_gap_with_spin_orbit_eV": 1.32, "magnetic_order": "none"}, "run_times": {"this_property": ["HSE06 single point with band energies, 2 runs (10 atoms): 8 s (16 k-points, bands at 1 k-point) and 21 s (3×3×3 k-mesh, bands at 4 k-points) on 16 vCPUs (AMD EPYC).", "HSE06+SOC single point with band energies (10 atoms, 16 k-points, bands at 1 k-point): 94 s on 16 vCPUs (AMD EPYC).", "Together these used 33 vCPU-minutes."]}}